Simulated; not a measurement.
{"material": "Pm-3m MgPd(110) on Fd-3m Ag₂MoO₄(110)", "family": "metals on semiconductors and insulators", "design": {"substrate": "Ag2MoO4", "film": "MgPd", "fit": 1}, "method": "One abrupt interface between two stoichiometric slabs in vacuum, at 0 K, with the film strained to the substrate. Indices are on the axes of each space group's standard setting. Each crystal was relaxed beforehand in r²SCAN+rVV10 in VASP. The learned potential PET-MAD ranked its faces and endings, and with D3 chose the arrangement, and but for magnetic metals and some other magnets set the film's thinning and inner displacements and each slab's far face, which DFT holds as they are. r²SCAN+rVV10 in our DFT code (PAW, 480 eV, dipole correction) relaxed up to 6 Å on each side of the interface, and the same atoms of each slab alone, for up to three pairs of endings. The values are those of the pair with the highest work of separation less the cost of its two cuts, which is the potential's less what the bare slabs gain in DFT. Band edges are those of the unstrained bulk crystals in HSE06, plus any spin–orbit shift from r²SCAN in VASP, lined up by the atoms' potentials in each slab's middle, and followed to the interface along any field there.", "check_against_measurements": {"summary": "The barriers were compared with published measurements on 249 pairs, whatever face was measured and with a pair's two barriers related by its measured gap, and were 0.45 eV off for electrons and 0.53 for holes (root mean square), with the largest misses on wide gaps. Their differences between two substrates under one metal beat predicting none, though for electrons only narrowly without the gaps of over 5 eV, but those between two metals on one substrate didn't: they were 0.44 eV off against 0.38, though 70% of those measured at 0.2 eV or more had the right sign. The works were compared with those of 62 pairs, mostly from liquid drops on ceramics or glass and then raised by 28% (the median by which the solid metals' calculated surface energies exceed their liquids' measured surface tensions), and were 0.76 J/m² too high on average, most of all on nitrides, SiC and diamond, and their differences were worse than predicting none (1.04 against 0.54 J/m²). The dipole is unchecked. Where two metals' barriers were calculated to differ by 0.65 eV or more, the measured difference was typically a third of that, so a ranking of metals is the calculation's, and may not hold in real contacts. The 25 electron barriers that were calculated at 0.6 eV or less, with 1.5 eV or more for holes, were 0.5 eV too low on average. About a fifth of the library was added after this comparison: most of its magnets, ordered alloys and semimetals, every crystal of over 24 atoms, and those with Pr, Nd or a noble gas. Eleven electron barriers with those metals, seven of them Cr's, were then 0.77 eV off, or 0.43 without Cr on BN, which was 2.2 eV too low. Three more were stopped unfinished.", "properties": {"electron barrier": {"bar": "missed, with an error in a change of substrate of 0.63 eV, against a bar of 0.40 and 1.31 for predicting no change", "least_change_taken_as_resolved": "0.65 eV"}, "hole barrier": {"bar": "missed, with an error in a change of substrate of 0.80 eV, against a bar of 0.40 and 1.71 for predicting no change", "least_change_taken_as_resolved": "0.8 eV"}}, "failed": {"a barrier's change between two metals on one substrate": "an error of 0.44 eV, against a bar of 0.40 and 0.38 for predicting no change", "work of separation": "an error in a change of 1.04 J/m², against a bar of 0.45 and 0.54 for predicting no change"}}, "known_limit": "Against measurements of liquid metals on crystals with a gap, this method's works of separation did worse than predicting no change. They are those of ideal, clean faces, and can be many times the measured ones, above all on diamond, SiC and nitrides. Our DFT code often warns that a k-mesh, which is shifted off Γ, lacks the crystal's symmetry. For 107 bulk crystals with that warning, the HSE06 gaps were within 0.1 eV of VASP's. Its effect on the slabs is untested.", "warnings": ["Nothing tests how far the two crystals would react in time, or whether this interface could be grown. Other faces, endings or oxygen contents can give very different values."], "caution": "Some of these results are doubtful; see the notes after them.", "substrate": {"formula": "Ag2MoO4", "space_group": "Fd-3m", "lattice_lengths_A": [9.24, 9.24, 9.24], "face": "(110)", "cells_in_the_ending": 1, "outer_planes_before_relaxing": "AgO₂, Ag₂Mo₂O₄ at 1.6 Å (the cut goes through a plane of Ag₂O₄, and leaves it partly filled, with AgO₂)", "on_the_relaxed_bare_face": "each element's outermost atom lies at a depth of 0.0 Å for O, 0.3 Å for Ag and 1.2 Å for Mo", "hse06_gap_eV": 3.5, "r2scan_rvv10_gap_without_spin_orbit_coupling_eV": 2.34, "spin_orbit_coupling_included": true, "bare_ionisation_energy_eV": 6.97, "bare_electron_affinity_eV": 3.48}, "film": {"formula": "MgPd", "space_group": "Pm-3m", "lattice_lengths_A": [3.142, 3.142, 3.142], "face": "(110)", "cells_in_the_ending": 1, "outer_planes_before_relaxing": "MgPd, MgPd at 2.2 Å", "on_the_relaxed_bare_face": "each element's outermost atom lies at a depth of 0.0 Å for Mg and 0.2 Å for Pd", "note": "The lattice lengths are the unstrained crystal's, and the bare levels the strained film's.", "bare_work_function_eV": 4.07}, "fit": "4 cells of MgPd(110) on 1 of Ag₂MoO₄(110), with [001] along [1-10], in 60.4 Å² and 132 atoms; the film is strained by +4.0% and +4.0% in the plane and −3.1% along its normal", "values": {"electron_barrier_eV": 1.16, "hole_barrier_eV": 2.34, "work_of_separation_J_per_m2": 2.08, "shortest_distance_across_A": 2.02, "interface_dipole_eV": -0.56}, "standard_errors": {}, "definitions": {"electron_barrier_eV": "The substrate's conduction edge less the Fermi level.", "hole_barrier_eV": "The Fermi level less the substrate's valence edge.", "work_of_separation_J_per_m2": "The energy to part the interface into two relaxed slabs, with the film still strained.", "shortest_distance_across_A": "The shortest distance between an atom of the substrate and one of the film.", "interface_dipole_eV": "How far joining raises the film's levels against the substrate's, from where a common vacuum level puts them."}, "search": ["the learned potential PET-MAD, with D3's dispersion, relaxed 32 placings, and has a work of separation of 2.11 J/m² for this one", "Ag₂MoO₄ ends, before relaxing and in one cell of its face, in AgO₂, Ag₂Mo₂O₄ at 1.6 Å (the cut goes through a plane of Ag₂O₄, and leaves it partly filled, with AgO₂)", "MgPd ends, before relaxing and in one cell of its face, in MgPd, MgPd at 2.2 Å"], "other_endings": [], "bonding": "shortest distance across 2.02 Å (Mg–O, the film's atom first); contacts within 1.17 times their covalent radii and 0.7 Å of both atoms' shortest: Mg–O 8.3 per nm² at 2.02–2.15 Å, Pd–O 3.3 per nm² at 2.18–2.35 Å, Mg–Ag 5.0 per nm² at 2.64–3.00 Å, Pd–Ag 9.9 per nm² at 2.73–3.02 Å", "structure": {"cell_A": [[6.534, 0.0, 0.0], [0.0, 9.24, 0.0], [0.0, 0.0, 44.8]], "symbols": "Ag O O Ag Ag Mo Mo O O O O O O Ag Ag O O Ag Ag Mo Mo O O O O O O Ag Ag O O Ag Ag Mo Mo O O O O O O Ag Ag O O Ag Ag Mo Mo O O O O O O Ag Ag O O Ag Ag Mo Mo O O O O O O Ag Ag O O Ag Ag Mo Mo O O O O O O Ag Mg Pd Mg Pd Mg Pd Mg Pd Mg Pd Mg Pd Mg Pd Mg Pd Mg Pd Mg Pd Mg Pd Mg Pd Mg Pd Mg Pd Mg Pd Mg Pd Mg Pd Mg Pd Mg Pd Mg Pd Mg Pd Mg Pd Mg Pd Mg Pd", "substrate_atoms": 84, "positions_from_the_learned_potential_A": [[0.5, 8.7, 7.05], [3.54, 0.6, 6.72], [6.44, 1.49, 6.76], [4.96, 5.6, 8.24], [1.75, 5.44, 8.16], [3.47, 8.62, 7.9], [6.42, 2.38, 8.26], [1.38, 3.34, 8.39], [2.17, 7.41, 7.43], [4.99, 3.45, 8.29], [5.07, 7.75, 7.94], [6.35, 1.23, 9.64], [3.14, 0.17, 9.45], [3.24, 3.16, 9.85], [0.04, 8.08, 9.91], [0.1, 5.69, 10.07], [3.3, 6.02, 10.04], [1.7, 1.15, 11.33], [4.73, 1.18, 11.4], [0.03, 4.61, 11.48], [3.27, 6.99, 11.5], [4.72, 8.01, 11.55], [5.08, 3.62, 11.4], [1.79, 7.99, 11.54], [1.45, 3.54, 11.48], [3.27, 5.9, 12.92], [0.0, 5.65, 12.92], [0.0, 8.08, 13.1], [3.27, 3.46, 13.1], [3.27, 1.03, 13.27], [0.0, 1.28, 13.27], [4.9, 5.77, 14.73], [1.63, 5.77, 14.73], [3.27, 0.0, 14.73], [0.0, 2.31, 14.73], [1.45, 3.34, 14.73], [1.81, 8.21, 14.73], [5.08, 3.34, 14.73], [4.72, 8.21, 14.73], [0.0, 1.28, 16.18], [3.27, 1.03, 16.18], [3.27, 3.46, 16.36], [0.0, 8.08, 16.36], [0.0, 5.65, 16.54], [3.27, 5.9, 16.54], [1.63, 1.16, 18.0], [4.9, 1.16, 18.0], [0.0, 4.62, 18.0], [3.27, 6.93, 18.0], [4.72, 7.96, 18.0], [5.08, 3.59, 18.0], [1.81, 7.96, 18.0], [1.45, 3.59, 18.0], [3.27, 5.9, 19.45], [0.0, 5.65, 19.45], [0.0, 8.08, 19.63], [3.27, 3.46, 19.63], [3.27, 1.03, 19.81], [0.0, 1.28, 19.81], [4.91, 5.74, 21.16], [1.9, 5.54, 21.12], [3.2, 9.22, 21.26], [6.43, 2.21, 21.32], [1.37, 3.19, 21.54], [1.81, 8.14, 21.15], [5.02, 3.3, 21.16], [4.63, 8.16, 21.26], [6.21, 1.06, 22.66], [3.07, 0.9, 22.78], [3.45, 3.26, 22.91], [6.5, 8.14, 22.72], [0.47, 5.96, 22.79], [4.3, 5.79, 23.43], [2.57, 1.48, 25.06], [0.67, 8.82, 25.29], [0.4, 4.81, 24.14], [3.75, 6.54, 24.9], [4.81, 7.95, 25.24], [5.87, 3.49, 23.74], [2.12, 7.11, 24.65], [1.99, 4.1, 24.59], [3.75, 5.21, 26.22], [6.39, 5.45, 25.75], [5.38, 1.68, 25.09], [5.43, 1.82, 38.08], [0.53, 4.13, 37.88], [5.43, 4.13, 35.86], [0.53, 1.82, 35.89], [5.43, 1.82, 33.74], [0.53, 4.13, 33.74], [5.45, 4.14, 31.55], [0.53, 1.82, 31.6], [5.49, 1.92, 29.43], [0.58, 4.18, 29.24], [5.37, 4.26, 27.09], [0.57, 1.83, 27.26], [5.43, 6.44, 38.08], [0.53, 8.75, 37.88], [5.43, 8.75, 35.86], [0.53, 6.44, 35.89], [5.43, 6.44, 33.74], [0.53, 8.75, 33.74], [5.43, 8.79, 31.64], [0.51, 6.46, 31.68], [5.5, 6.47, 29.55], [0.47, 8.82, 29.48], [5.27, 8.86, 27.13], [0.54, 6.79, 27.5], [2.16, 1.82, 38.08], [3.8, 4.13, 37.88], [2.17, 4.13, 35.86], [3.8, 1.82, 35.89], [2.16, 1.82, 33.74], [3.8, 4.13, 33.74], [2.15, 4.14, 31.57], [3.81, 1.84, 31.6], [2.16, 1.93, 29.46], [3.79, 4.19, 29.44], [2.21, 4.02, 26.74], [3.85, 1.91, 27.43], [2.16, 6.44, 38.08], [3.8, 8.75, 37.88], [2.17, 8.75, 35.86], [3.8, 6.44, 35.89], [2.16, 6.44, 33.74], [3.8, 8.75, 33.74], [2.16, 8.79, 31.6], [3.8, 6.45, 31.62], [2.05, 6.48, 29.6], [3.85, 8.84, 29.53], [2.2, 8.95, 27.46], [3.69, 6.73, 27.79]], "relaxed_positions_A": [[0.5, 8.7, 7.05], [3.54, 0.6, 6.72], [6.44, 1.49, 6.76], [4.96, 5.6, 8.24], [1.75, 5.44, 8.16], [3.47, 8.62, 7.9], [6.42, 2.38, 8.26], [1.38, 3.34, 8.39], [2.17, 7.41, 7.43], [4.99, 3.45, 8.29], [5.07, 7.75, 7.94], [6.35, 1.23, 9.64], [3.14, 0.17, 9.45], [3.24, 3.16, 9.85], [0.04, 8.08, 9.91], [0.1, 5.69, 10.07], [3.3, 6.02, 10.04], [1.7, 1.15, 11.33], [4.73, 1.18, 11.4], [0.03, 4.61, 11.48], [3.27, 6.99, 11.5], [4.72, 8.01, 11.55], [5.08, 3.62, 11.4], [1.79, 7.99, 11.54], [1.45, 3.54, 11.48], [3.27, 5.9, 12.92], [0.0, 5.65, 12.92], [0.0, 8.08, 13.1], [3.27, 3.46, 13.1], [3.27, 1.03, 13.27], [0.0, 1.28, 13.27], [4.9, 5.77, 14.73], [1.63, 5.77, 14.73], [3.27, 0.0, 14.73], [0.0, 2.31, 14.73], [1.45, 3.34, 14.73], [1.81, 8.21, 14.73], [5.08, 3.34, 14.73], [4.72, 8.21, 14.73], [0.0, 1.28, 16.18], [3.27, 1.03, 16.18], [3.27, 3.46, 16.36], [0.0, 8.08, 16.36], [0.0, 5.65, 16.54], [3.27, 5.9, 16.54], [1.63, 1.16, 18.0], [4.9, 1.16, 18.0], [0.0, 4.62, 18.0], [3.27, 6.93, 18.0], [4.72, 7.96, 18.0], [5.08, 3.59, 18.0], [1.81, 7.96, 18.0], [1.45, 3.59, 18.0], [3.27, 5.9, 19.45], [0.0, 5.65, 19.45], [0.0, 8.08, 19.63], [3.27, 3.46, 19.63], [3.27, 1.03, 19.81], [0.0, 1.28, 19.81], [4.92, 5.72, 21.22], [1.93, 5.59, 21.15], [3.22, 9.21, 21.25], [6.45, 2.23, 21.32], [1.39, 3.21, 21.48], [1.8, 8.15, 21.15], [5.01, 3.28, 21.15], [4.64, 8.14, 21.23], [6.27, 1.06, 22.63], [3.12, 0.9, 22.75], [3.47, 3.27, 22.99], [6.5, 8.14, 22.76], [0.48, 5.98, 22.79], [4.31, 5.75, 23.47], [2.57, 1.49, 25.1], [0.67, 8.85, 25.32], [0.39, 4.83, 24.15], [3.76, 6.55, 24.93], [4.83, 7.95, 25.23], [5.93, 3.48, 23.69], [2.14, 7.14, 24.67], [1.97, 4.13, 24.62], [3.72, 5.23, 26.26], [6.33, 5.43, 25.74], [5.38, 1.75, 25.15], [5.41, 1.8, 38.15], [0.51, 4.11, 37.95], [5.41, 4.11, 35.92], [0.51, 1.79, 35.96], [5.41, 1.8, 33.81], [0.51, 4.11, 33.81], [5.43, 4.13, 31.6], [0.51, 1.81, 31.66], [5.47, 1.9, 29.48], [0.56, 4.15, 29.25], [5.34, 4.24, 27.09], [0.56, 1.85, 27.3], [5.41, 6.42, 38.15], [0.51, 8.73, 37.95], [5.41, 8.73, 35.92], [0.51, 6.41, 35.96], [5.41, 6.42, 33.81], [0.51, 8.73, 33.81], [5.42, 8.77, 31.69], [0.49, 6.44, 31.73], [5.48, 6.45, 29.58], [0.44, 8.81, 29.51], [5.24, 8.85, 27.12], [0.53, 6.78, 27.52], [2.14, 1.8, 38.15], [3.78, 4.11, 37.95], [2.15, 4.11, 35.92], [3.78, 1.79, 35.96], [2.14, 1.8, 33.81], [3.78, 4.11, 33.81], [2.13, 4.13, 31.62], [3.79, 1.83, 31.65], [2.13, 1.91, 29.52], [3.76, 4.18, 29.45], [2.2, 4.0, 26.75], [3.83, 1.92, 27.49], [2.14, 6.42, 38.15], [3.78, 8.73, 37.95], [2.15, 8.73, 35.92], [3.78, 6.41, 35.96], [2.14, 6.42, 33.81], [3.78, 8.73, 33.81], [2.14, 8.78, 31.65], [3.78, 6.44, 31.67], [2.03, 6.46, 29.64], [3.84, 8.84, 29.56], [2.19, 8.95, 27.49], [3.67, 6.75, 27.81]], "largest_force_eV_per_A": 0.068}, "notes_on_the_results": {"warnings": ["Ag₂MoO₄'s bare levels, and so the dipole, are those of its partly filled plane, and may be far from a real surface's. So may the line-up, where the crystals hardly bond.", "The joined cell has rearranged, moving an atom of Ag in Ag₂MoO₄ by 2.9 Å, and another search could end elsewhere.", "The crystals have begun to react or mix, and the values include that. These atoms have lost at least half of their shortest bonds to their own crystal, and are bonded to the other: 1 Ag of Ag₂MoO₄ (from O to Pd) and 1 Ag of Ag₂MoO₄ (from O to Mg).", "Alone, the slab of Ag₂MoO₄ has rearranged, moving an atom of Ag by 3.3 Å. Its bare levels are that slab's, and the work is measured against it."]}, "run_times": ["structure search with the learned potential PET-MAD and D3 (132 atoms): 298 s on 16 vCPUs (Intel Xeon).", "r²SCAN+rVV10 potentials and edges of a bulk crystal in our DFT code (14 atoms): 8 s on 16 vCPUs (Intel Xeon).", "HSE06 band edges of a bulk crystal in our DFT code (14 atoms): 13 s on 16 vCPUs (AMD EPYC).", "r²SCAN+rVV10 relaxation of a slab in our DFT code, 3 runs (48 to 132 atoms): 50 to 892 s each on 16 vCPUs (Intel Xeon).", "r²SCAN+rVV10 single point of a slab in our DFT code, 3 runs (48 to 132 atoms): 62 to 523 s each on 16 vCPUs (Intel Xeon)."]}